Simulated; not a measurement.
{"material": "Ce(001) on Ti-ended Ti₅Si₃(0001) (Mn₅Si₃ structure)", "family": "metal films on silicides and a germanide", "design": {"metal": "Ce(001)", "substrate": "Ti5Si3(0001):Ti"}, "method": "The DFT code. r²SCAN+rVV10 with PAW at 450 eV, with spin where the film is Fe, Co, Ni or Cr. A film of four planes (six for Ga, Sb and Bi) is strained to share a cell with the ceramic's slab, usually of up to 140 atoms. PET-MAD picks the best of 16 placings, and DFT relaxes the ceramic's upper half and the film's two nearest planes, with the rest of the film rigid. Each material's crystal and surface energy were calculated once beforehand, and aren't among a design's timed runs.", "check_against_measurements": {"summary": "No measurement of wetting was found for these crystals, so the values are unchecked. On insulating oxides and halides, the same method's changes were 0.73 J/m² off, against 0.84 for predicting none.", "properties": {}}, "no_result": "A structure did not settle.", "run_times": ["search of a film's placings with PET-MAD (152 atoms): 267 s on 16 vCPUs (AMD EPYC).", "r²SCAN+rVV10 relaxation of a slab, 13 runs (56 to 152 atoms): 4,992 to 8,170 s each on 16 vCPUs (AMD EPYC, Intel Xeon).", "r²SCAN+rVV10 relaxation of a slab (96 atoms): 128 s on 16 vCPUs (AMD EPYC)."]}